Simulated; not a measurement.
{"film": "amorphous In–Ga–Zn oxide (In:Ga:Zn = 1:2:1)", "defect": "one Cl in place of an O", "series": "Cl atoms in place of O in amorphous In–Ga–Zn oxide (In:Ga:Zn = 1:2:1), from site to site", "method": "Plane-wave PAW DFT in our DFT code, at the one k-point (¼, ¼, ¼) and at the film's own fixed lattice. r²SCAN found the structures, with the middle of a smooth cutoff at 330 eV in the searches and then at 540 eV. HSE06, DD-PBE0 and HISS are single points at those structures, at 510 eV. DD-PBE0 has 1/ε∞ = 0.287 of exact exchange, by the film's calculated ε∞, and HISS is a double range-separated hybrid. An even number of electrons was relaxed without spin, and then tested for a lower magnetic state in r²SCAN, but not in the hybrids. \"HSE06, relaxed\" is no single point, but has each structure converged again in HSE06. At each charge DFT relaxed starting structures about the site. Where a first round of those gave a form of the wanted sort, with an even number of electrons, a learned potential proposed more. The lowest form of that sort was taken, which needn't be the lowest in the cell. Where hops were searched, it then settled, step by step, into any lower minimum that it reaches with its charge kept, either over less than 0.2 eV or, if that minimum is no hop away, by a way no higher than its lowest hop. The film wasn't annealed about it. At +1 it's the ion Cl⁻ at the chosen O's site, or within 2.5 Å of it. At −1, r²SCAN searched for a form that traps two further electrons on metals, of which one lies within 4.2 Å of that site or of the ion. Where there is none, or the level (+1/−1) lies over the conduction edge, it's a shallow donor as far as this search shows, and any such trap is at most metastable. Its starts had the ion at or beside its site, so that form and level are for an ion that has had no time to diffuse away. Parting into a neutral vacancy and a distant ion is often lower, and is estimated apart, where both were calculated. That adds the vacancy's formation energy to that of the added ion that is its cell's lowest in r²SCAN, with no interaction or barrier. Charge 0 wasn't searched, since all three traps of one electron that we tested gave it to the band in a larger cell. A hop moves the defect by over 1.5 Å, or changes which anions are bonded to each other. It keeps its charge all the way, and in r²SCAN has a barrier back of at least 0.15 eV. Ways on which the charge leaves for a band weren't aimed at, and don't count. A move of under 2.5 Å counts only if the ion both loses a metal and gains one. Changing places with an O was hardly searched. A hop may only cross the void that it's in, and leaving that can take several times as much, so the lowest doesn't show how mobile it is. Its hops were aimed at places between the film's atoms. Most leave its own site vacant, though an O may move in. Those by way of a second vacancy, which may be far lower, weren't searched. A hop's barrier is r²SCAN's highest saddle over the start, with no zero-point energy or correction for images. Where it has several, those within 0.1 eV of that one were tested too, and some lower ones, as where its prefactor is large. Its rate adds the waiting time over any of them that lengthens the wait by a quarter or more in some method. An untested one may still be the slowest. A rate is along that one way, and counts no time in any minimum but the start. A hop's end may fall further. A single hop may be undone, so these aren't the activation energies of diffusion. Climbing-image nudged elastic bands (NEBs) ran towards the likeliest neighbouring minima. A saddle was sought at each hump, and any that converged was relaxed down both sides, until saddles, or NEBs with no hump, joined the two ends, or a few rounds had run. The lowest hops found are given, with each sort of end in turn. Rates are from harmonic transition-state theory with quantum modes and no thermal expansion, times Skodje and Truhlar's tunnelling factor for a parabolic barrier. A prefactor is one saddle's rate divided by exp(−barrier/kT), so it includes the zero-point energy, which the barrier leaves out. Every method's rate has r²SCAN's prefactor, in which any other mode within 15 cm⁻¹ of zero counts as 15. The modes are the whole cell's, at the lower cutoff. Structures and charges are r²SCAN's. A way that was still unjoined after a few rounds of NEBs was dropped, unless those put it under every joined hop, in which case more were run. In, Ga and Zn count as bonded to O, F or N within 2.65, 2.35 and 2.5 Å, and to Cl within 0.35 more. Two anions are bonded within 2.1 Å, or 2.3 with Cl. A metal's count of O leaves out an added O₂. Its bond to O is broken or made if it passes that length by 0.15 Å on both sides.", "film's_making": "The film is modelled by 8 cubic, periodic and stoichiometric cells of 171 atoms, with no surface and no hydrogen of their own. A learned potential cooled each from a melt, at 10 K/ps from 1,900 to 700 K, at no pressure. r²SCAN relaxed the cells to zero pressure, though a cube keeps a shear stress of about 1 GPa, and aged them: it put a vacancy (neutral, and +2) or a proton at each O, or a hydride beside each metal atom, relaxed, undid that and relaxed again, and kept any form that was over 0.04 eV lower with no O–O or metal–metal bond. A wider search can still find lower ones. A sputtered or ALD film isn't made so, and its structure may differ.", "known_errors": "At 14 sites of seven such defects in two compositions, r²SCAN's search was repeated with about twice the starts and paths. Two, of F and Cl in an O's place, found lower starts and hadn't ended. Of the others' 14 lowest barriers, eight stayed within 0.05 eV, and six fell, by 3 to 23%, so a lower hop is often missed. Converged again in cells four times as large, in r²SCAN at the lower cutoff, 13 barriers moved by 0.06 eV (root mean square; 4% of their mean), and one of them by about 20%. Another, which moves 26 atoms, didn't converge there. At the same structures, 94 r²SCAN barriers, none of them O₂'s, differed in VASP by 0.05 eV (root mean square; 4% of their mean), and the oxide ion's by 9%. Against the RPA at the same structures, 131 barriers of F, Cl, N₂ and the oxide ion differed by 8% in r²SCAN, 4% in HSE06, 5% in DD-PBE0 and 14% in HISS (root mean squares, over their mean of 1.3 eV). These defects' prefactors weren't tested, and nor was the harmonic approximation.", "lab_check": "We know of no measured barrier or rate that is surely this defect's, so these values are unchecked.", "cell": {"atoms": "In18 Ga36 Zn18 O99", "side_Å": 12.86, "film's_density_g/cm³": 5.66}, "site": "cell 1, site 132 (InGa2Zn), an O that was chosen at random, apart from its cell's others", "charges": [{"charge": "+1", "start": {"it_is": "a chloride ion", "its_anions": [{"atom": "Cl", "its_metals_(and_how_many_O_each_has)": "Ga at 2.27 Å (3 O), In at 2.49 Å (4 O), Zn at 2.65 Å (3 O)", "Bader_charge_e": -0.6}]}, "search": "18 relaxations at neighbouring places, 18 NEBs and 12 saddles, some of which may be the same", "hops": [{"hop": "Cl moves to another place", "its_move_Å": 4.59, "its_metals": {"kept": "none", "lost": "InGaZn", "gained": "InZn2"}, "from_its_site_at_the_start_and_the_end_Å": [0.5, 4.7], "an_O_ends_within_1_Å_of_where_it_was": false, "saddles_on_the_way": 5, "film's_change": {"furthest_move": "Cl by 4.59 Å", "move_over_0.5_Å": "1 Cl, 8 O, 2 Zn, 1 In and 1 Ga", "bonds_broken": "3 In–O, 2 Ga–O and 4 Zn–O", "bonds_made": "2 In–O, 4 Ga–O and 3 Zn–O"}, "saddle": {"its_unstable_mode_moves_most": "Cl", "its_anions": [{"atom": "Cl", "its_metals_(and_how_many_O_each_has)": "In at 2.33 Å (4 O), Zn at 2.34 Å (4 O)", "Bader_charge_e": -0.62}], "atoms_within_3.5_Å_of_the_moving_Cl_xyz": "Cl 0.00 0.00 0.00; In 2.29 -0.18 0.35; Zn -1.31 -0.19 -1.94; O -2.56 -0.66 -0.41; O -1.06 0.78 2.37; Zn -2.58 0.29 1.32; O 2.29 0.33 -1.87; Ga 0.24 2.11 2.26; O -0.05 -1.59 -2.68; O 2.23 1.24 1.88; O -0.70 1.52 -2.70; Zn 1.14 2.01 -2.38; Ga 1.72 -1.23 -2.78; O 2.69 -2.16 0.55", "imaginary_wavenumber_cm⁻¹": 85}, "end": {"it_is": "a chloride ion", "its_anions": [{"atom": "Cl", "its_metals_(and_how_many_O_each_has)": "Zn at 2.44 Å (4 O), Zn at 2.47 Å (4 O), In at 2.55 Å (4 O)", "Bader_charge_e": -0.63}]}, "end_over_the_start_eV": {"r²SCAN": 1.74, "HSE06": 1.81, "DD-PBE0": 1.83, "HISS": 1.97, "HSE06, relaxed": 1.81}, "barrier_eV": {"r²SCAN": 2.23, "HSE06": 2.26, "DD-PBE0": 2.27, "HISS": 2.35, "HSE06, relaxed": 2.26}, "barrier's_range_across_methods": {"eV": 0.12, "percent_of_their_mean": 5}, "zero-point_change_eV": -0.01, "rates": {"100 °C": {"prefactor_THz": 12.0, "log10_of_the_rate_per_second": {"r²SCAN": -17.0, "HSE06": -17.4, "DD-PBE0": -17.5, "HISS": -18.7, "HSE06, relaxed": -17.5}, "range_in_decades": 1.7}, "250 °C": {"prefactor_THz": 12.0, "log10_of_the_rate_per_second": {"r²SCAN": -8.4, "HSE06": -8.7, "DD-PBE0": -8.8, "HISS": -9.6, "HSE06, relaxed": -8.7}, "range_in_decades": 1.2}, "400 °C": {"prefactor_THz": 11.0, "log10_of_the_rate_per_second": {"r²SCAN": -3.6, "HSE06": -3.8, "DD-PBE0": -3.9, "HISS": -4.6, "HSE06, relaxed": -3.9}, "range_in_decades": 0.9}}, "notes": ["Much of the cell rearranges on the way, so its barrier and prefactor may depend strongly on the cell's size."]}], "barriers_of_the_other_hops_that_were_found,_in_r²SCAN_at_the_lower_cutoff_eV": [2.81, 2.9]}], "note_on_the_runs": "A run of rough relaxations has up to four, with the time of all and the steps of the longest.", "run_times": ["rough r²SCAN relaxations of a search, in our DFT code, 5 runs (171 atoms): 389 to 2,973 s each on 4 vCPUs (AMD EPYC, Intel Xeon).", "rough r²SCAN bands, with their saddles and descents, in our DFT code, 18 runs (171 atoms): 431 to 2,539 s each on 4 vCPUs (AMD EPYC, Intel Xeon).", "r²SCAN saddle search and single point, in our DFT code (171 atoms): 244 s on 8 vCPUs (AMD EPYC).", "single points in HSE06, DD-PBE0, HISS, with the search for lower states, in our DFT code (171 atoms): 1,532 s on 16 vCPUs (Intel Xeon).", "HSE06 saddle search and single point, in our DFT code (171 atoms): 37 s on one H100.", "r²SCAN relaxation and single point, in our DFT code (171 atoms): 163 s on 8 vCPUs (AMD EPYC).", "single points in HSE06, DD-PBE0, HISS, with the search for lower states, in our DFT code (171 atoms): 43 s on one H100.", "HSE06 relaxation and single point, in our DFT code (171 atoms): 25 s on one H100.", "the whole cell's rough r²SCAN force constants, by finite differences, in our DFT code, 2 runs (171 atoms): 225 to 226 s each on one H100."]}